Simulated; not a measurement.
{"property": "wetting of a surface by a metal: the energies of its first pseudomorphic layers", "metal": "Nb", "substrate": "Re(0001)", "series": ["Whole layers on Re(0001), by the metal", "Whole layers of Nb, by the substrate"], "slab": "The slab was cut from the bulk crystal, and its lowest 2 atoms are held. Its cell has 8 atoms.", "method": "Plane-wave PAW DFT, with a dipole correction, a 17×17 k-mesh and 0.15 eV of Gaussian smearing, from which the energies are extrapolated to none. r²SCAN+rVV10 (cutoff 450 eV) chose the structures. PBEsol (420 eV), rev-vdW-DF2 (420 eV) and RPBE (420 eV) relaxed those again wherever they give a value, with no wider search. Each of these has its own lattice constant, with r²SCAN+rVV10's c/a. In the DFT code each final energy had a search for lower electronic states with collinear spins, which doesn't try every magnetic order. There is no spin–orbit, zero-point or thermal term, and no vibrations were calculated. The free atom is in each method's lowest state, which needn't be the real atom's.", "search": "Each layer has one atom in the face's smallest cell. It was relaxed from each deep hollow of the best stack so far. Each method then relaxed the best again from a shifted start with no symmetry, while the other places may be saddles. The buried layer began as the first, with its atom and the substrate's top one swapped. The face's smallest cell allows nothing with a longer period, such as a slightly denser or looser layer, a dislocation, a ripple, or an alloy or antiferromagnetic order within a layer, any of which could lie lower. The clean face is unreconstructed too, which favours wetting where the real one reconstructs.", "definitions": "A layer's energy is the best stack's with it less the best without it, for each atom, over the unstrained bulk metal. If the first is negative, a whole layer is lower than large islands on this bare surface, so the metal wets it in equilibrium. If it's positive, this pseudomorphic layer alone doesn't wet.", "known_errors": "This method missed our own mark against measurements. In r²SCAN+rVV10 the first layer's sign gave the observed growth in 29 of 35 pairs, and wrongly said 'wets' in 1 and 'does not wet' in 5, while guessing that metals alone are wetted gets 29. Most of the latter misses are cobalt's. Real growth needn't be in equilibrium, and no nitride or carbide was among those pairs. On twelve of their own faces, metals' layers, which should be zero, were within 0.04 eV of it (about 1% of their cohesive energies). The smallest cell can hold a layer that isn't stable. Growing a stack layer by layer can miss a lower one. ", "doubts": ["Some of these results are doubtful; see the notes after them."], "layers'_energies_over_the_bulk_metal_eV": {"layer 1": {"r²SCAN+rVV10": 0.06, "PBEsol": 0.05, "rev-vdW-DF2": 0.06, "RPBE": 0.1}, "layer 2": {"r²SCAN+rVV10": 0.28, "PBEsol": 0.27, "rev-vdW-DF2": 0.25, "RPBE": 0.27}, "layer 3": {"r²SCAN+rVV10": 0.27, "PBEsol": 0.26, "rev-vdW-DF2": 0.25, "RPBE": 0.26}}, "agreement_on_the_sign": {"layer 1": "all 4 methods agree", "layer 2": "all 4 methods agree", "layer 3": "all 4 methods agree"}, "first_layer's_change_of_the_surface_energy_J_per_m2": {"r²SCAN+rVV10": 0.15, "PBEsol": 0.12, "rev-vdW-DF2": 0.14, "RPBE": 0.24}, "first_layer's_binding_against_free_atoms_eV": {"r²SCAN+rVV10": 6.7, "PBEsol": 7.66, "rev-vdW-DF2": 7.29, "RPBE": 6.28}, "first_layer_buried_under_the_substrate's_top_layer_over_lying_on_it_eV": {"r²SCAN+rVV10": 0.38, "PBEsol": 0.42, "rev-vdW-DF2": 0.37, "RPBE": 0.33}, "free_atom's_unpaired_electrons": {"r²SCAN+rVV10": 5.0, "PBEsol": 5.0, "rev-vdW-DF2": 5.0, "RPBE": 5.0}, "bulk_metal_cohesive_energy_eV": {"r²SCAN+rVV10": 6.76, "PBEsol": 7.7, "rev-vdW-DF2": 7.34, "RPBE": 6.39}, "in_r²SCAN+rVV10": {"surface_cell_ang": [[2.752, 0.0], [1.376, 2.383]], "bulk_metal": "bcc, with a = 3.294 Å", "principal_strains_of_the_layers_percent": {"against its own bcc (110)": [2.3, -16.5], "against fcc (111) at the same volume per atom": [-6.2, -6.2]}, "clean_slab": {"work_function_eV": 5.07}, "with 1 layer": {"neighbours_beneath_from_the_first_layer_up": ["3 Re at 2.93 Å, and straight above Re at a depth of 4.59 Å"], "top_layer's_other_places_over_this_one_eV": {"3 Re at 2.91 Å": 0.04}, "bader_charges_from_the_first_layer_up_e": [0.23], "Hirshfeld_moments_from_the_first_layer_up_muB": [0.0], "top_layer's_d_band_centre_within_-10_to_8_eV_of_the_Fermi_level_eV": 0.89, "work_function_eV": 5.04, "atoms_ang": ["Re 0.000 0.000 2.000", "Re 2.752 1.589 4.226", "Re 0.000 0.000 6.493", "Re 2.752 1.588 8.671", "Re 0.001 0.000 10.956", "Re 2.752 1.588 13.122", "Re 0.001 0.000 15.422", "Re 2.752 1.588 17.549", "Nb 4.128 2.383 20.009"]}, "with 2 layers": {"neighbours_beneath_from_the_first_layer_up": ["1 Re at 2.79 Å, 1 Re at 2.80 Å and 1 Re at 3.27 Å", "2 Nb at 2.88 Å"], "bader_charges_from_the_first_layer_up_e": [0.32, -0.04], "Hirshfeld_moments_from_the_first_layer_up_muB": [0.0, 0.0], "top_layer's_d_band_centre_within_-10_to_8_eV_of_the_Fermi_level_eV": 0.84, "work_function_eV": 5.12, "atoms_ang": ["Re 0.000 0.000 2.000", "Re 2.752 1.589 4.226", "Re -0.002 0.002 6.491", "Re 2.749 1.592 8.670", "Re -0.008 0.007 10.952", "Re 2.746 1.595 13.124", "Re -0.002 0.004 15.414", "Re 2.764 1.583 17.559", "Nb 3.283 2.868 19.983", "Nb 6.733 4.053 22.510"]}, "with 3 layers": {"neighbours_beneath_from_the_first_layer_up": ["1 Re at 2.78 Å and 1 Re at 2.79 Å", "1 Nb at 2.91 Å and 1 Nb at 2.92 Å, and straight above Re at a depth of 4.99 Å", "1 Nb at 2.87 Å and 1 Nb at 2.88 Å, and straight above Nb at a depth of 5.10 Å"], "bader_charges_from_the_first_layer_up_e": [0.28, 0.03, -0.04], "Hirshfeld_moments_from_the_first_layer_up_muB": [0.0, 0.0, 0.0], "top_layer's_d_band_centre_within_-10_to_8_eV_of_the_Fermi_level_eV": 0.86, "work_function_eV": 5.11, "atoms_ang": ["Re 0.000 0.000 2.000", "Re 2.752 1.589 4.226", "Re -0.002 -0.002 6.490", "Re 2.749 1.586 8.671", "Re -0.008 -0.002 10.950", "Re 2.745 1.585 13.126", "Re -0.003 -0.008 15.411", "Re 2.766 1.569 17.562", "Nb 3.362 2.808 19.982", "Nb 6.797 3.998 22.554", "Nb 7.494 5.182 25.078"]}, "with the buried layer": {"top_atoms_ang": ["Re 2.748 1.595 13.170", "Re 0.013 -0.036 15.348", "Nb 2.759 2.287 17.784", "Re 3.717 3.637 20.139"]}}, "notes_on_the_results": {"doubts": ["The program questioned the state or energy of the free atom in PBEsol (fractionally_occupied_shell) and the free atom in rev-vdW-DF2 (fractionally_occupied_shell).", "With the stack of 2, a layer moved from r²SCAN+rVV10's structure by 0.6 Å in PBEsol, 0.6 Å in rev-vdW-DF2 and 0.6 Å in RPBE, so that energy is of another structure, which also affects any that is counted from it."]}, "run_times": ["r²SCAN+rVV10 relaxation of a bulk metal in the DFT code, 2 runs (1 to 2 atoms): 10 to 15 s each on 8 vCPUs (AMD EPYC).", "r²SCAN+rVV10 relaxation of a clean slab (8 atoms): 96 s on 16 vCPUs (AMD EPYC).", "r²SCAN+rVV10 relaxation of whole layers, with the search for lower states, in the DFT code, 11 runs (9 to 11 atoms): 246 to 615 s each on 8 vCPUs (AMD EPYC).", "r²SCAN+rVV10 relaxation of whole layers from a shifted start, with no symmetry, in the DFT code, 4 runs (9 to 11 atoms): 85 to 118 s each on 8 vCPUs (AMD EPYC, Intel Xeon).", "PBEsol relaxation of a bulk metal in the DFT code, 2 runs (1 to 2 atoms): 8 to 9 s each on 8 vCPUs (AMD EPYC).", "PBEsol relaxation of a clean slab (8 atoms): 9 s on 16 vCPUs (AMD EPYC).", "PBEsol relaxation of whole layers, with the search for lower states, in the DFT code, 4 runs (9 to 11 atoms): 121 to 247 s each on 8 vCPUs (AMD EPYC).", "PBEsol relaxation of whole layers from a shifted start, with no symmetry, in the DFT code, 4 runs (9 to 11 atoms): 73 to 93 s each on 8 vCPUs (AMD EPYC).", "rev-vdW-DF2 relaxation of a bulk metal in the DFT code, 2 runs (1 to 2 atoms): 9 to 11 s each on 8 vCPUs (AMD EPYC).", "rev-vdW-DF2 relaxation of a clean slab (8 atoms): 9 s on 16 vCPUs (AMD EPYC).", "rev-vdW-DF2 relaxation of whole layers, with the search for lower states, in the DFT code, 4 runs (9 to 11 atoms): 163 to 326 s each on 8 vCPUs (AMD EPYC).", "rev-vdW-DF2 relaxation of whole layers from a shifted start, with no symmetry, in the DFT code, 4 runs (9 to 11 atoms): 85 to 108 s each on 8 vCPUs (AMD EPYC).", "RPBE relaxation of a bulk metal in the DFT code, 2 runs (1 to 2 atoms): 8 s each on 8 vCPUs (AMD EPYC).", "RPBE relaxation of a clean slab (8 atoms): 6 s on 16 vCPUs (AMD EPYC).", "RPBE relaxation of whole layers, with the search for lower states, in the DFT code, 4 runs (9 to 11 atoms): 149 to 215 s each on 8 vCPUs (AMD EPYC).", "RPBE relaxation of whole layers from a shifted start, with no symmetry, in the DFT code, 4 runs (9 to 11 atoms): 78 to 112 s each on 8 vCPUs (AMD EPYC).", "r²SCAN+rVV10 single point of a clean slab, with the search for lower states, in the DFT code (8 atoms): 92 s on 16 vCPUs (AMD EPYC).", "r²SCAN+rVV10 states of a free atom in the DFT code (1 atoms): 89 s on 8 vCPUs (AMD EPYC).", "PBEsol single point of a clean slab, with the search for lower states, in the DFT code (8 atoms): 35 s on 16 vCPUs (AMD EPYC).", "PBEsol states of a free atom in the DFT code (1 atoms): 28 s on 8 vCPUs (AMD EPYC).", "rev-vdW-DF2 single point of a clean slab, with the search for lower states, in the DFT code (8 atoms): 41 s on 16 vCPUs (AMD EPYC).", "rev-vdW-DF2 states of a free atom in the DFT code (1 atoms): 267 s on 8 vCPUs (AMD EPYC).", "RPBE single point of a clean slab, with the search for lower states, in the DFT code (8 atoms): 48 s on 16 vCPUs (AMD EPYC).", "RPBE states of a free atom in the DFT code (1 atoms): 17 s on 8 vCPUs (AMD EPYC)."]}